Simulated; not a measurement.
{"reaction": "RhCl(PF3)2 + N2H4 → Rh(NH2NH)(PF3)2 + HCl", "what": "Protolysis in the gas: the NH2NH of N2H4 takes the place of Cl on Rh, and that leaves with its H.", "about": "One reaction of two uncharged molecules in the gas. The first is a precursor for atomic layer or chemical vapour deposition, a fragment of one or the product of its earlier exchanges, and the other a co-reactant, etchant, by-product or radical that it may meet. Such reactions run where doses overlap, and are only analogues of those on a surface. The reaction was listed by rule, so the same pair may react faster in another way, and its molecules may never have been made. Each is taken as a monomer, though some, such as BH3 and many of Al's, dimerise. Formulas show which atoms are joined, and no multiple bonds.", "method": {"program": "PySCF 2.15.1, in Gaussian basis sets with density fitting. Elements beyond Kr have scalar-relativistic core potentials, and lighter ones no relativity.", "search": "The learned potential OrbMol-v2 searched each molecule's shapes, conformers and spins. It sought the path from random guesses with the bonds half made, and by drawing the free molecules together, and followed each saddle down on both sides. Isomers of one complex are taken to interconvert freely.", "structures": "The lowest few forms of each molecule and the lowest path's saddles were relaxed in ωB97X-D3(BJ), in def2-TZVP with def2-SVP on C and H. So were that path's intermediates, and the reactants' complex and the deepest one where the potential binds them by over 34 kJ/mol, in one whole spin. That functional also gave the harmonic vibrations (by finite differences), the dipoles, the Mayer bond orders and the Hirshfeld charges, whose free atoms are spherical, spin-restricted Hartree–Fock ones.", "energies": "Single points on those structures in def2-TZVPD, with no counterpoise correction. ωB97M-V is the main method, and each molecule has the spin that is lowest in it. Open shells are unrestricted, and so is a singlet saddle, pair's complex or molecule with a partly filled d shell, where ωB97X-D3(BJ) finds that lower. Those states were tested for stability only in that functional, from which the others start. The d⁰ molecules of Cr, Ru and Os were tested too, unless a doubt says otherwise, but are taken as open shells only where all four functionals prefer that by 8 kJ/mol or more, since exact exchange favours it. Other singlet molecules are restricted and untested. r²SCAN has no exact exchange, and usually puts barriers too low. Spin–orbit coupling is left out, but for the levels of free O, OH and halogen atoms, which are from separate first-order PBE0 runs in our DFT code.", "CCSD(T)": "On restricted Hartree–Fock orbitals with a frozen core, in def2-TZVPP, plus MP2's change on going to def2-QZVPP. It isn't extrapolated to a complete basis. Transition metals' outer s and p shells, and the d shells of Ga to Br and In to I, are correlated in these valence bases with no counterpoise correction, which overbinds their saddles and complexes (by up to 26 kJ/mol, or 39%, in a few tests in MP2).", "thermal_terms": "Ideal gases at 1 bar, of rigid rotors with unscaled harmonic vibrations, each in one conformer. The entropy of modes under about 100 cm⁻¹ is damped by Grimme's formula. All the methods share these terms.", "rates": "Transition-state theory from the free reactants over each saddle, with Eckart's tunnelling. That is in series with their meeting, as hard spheres 5 Å across, and with the products' parting, by detailed balance with such a meeting (or for a single product, with its falling apart at kT/h). They're forward rates, in the limit of high pressure, with any complex in a steady state. An error of 10 kJ/mol changes one eightfold at 300 °C. The shared entropies' error can be tenfold too, and isn't in the spread."}, "known_errors": ["Against measurements on small molecules, ωB97M-V missed three of our five marks. Its reaction enthalpies are off by 7 kJ/mol on average (8%) in 27 cases with no transition metal, which passed, and by 20 (24%) in 14 with one, which missed. Its 16 rates of abstraction are off threefold on average, which passed. Its 12 other rates are off twentyfold, and their changes between like cases by 106%, which missed. The worst are its only two of transition metals: Ti(NMe2)4 with NH3 is ten million times too slow, for no known reason, and Fe(CO)4 with H2, which changes spin, 20,000 times too fast. Its 20 activation energies are off by 7 kJ/mol (42%), which missed. In that order CCSD(T), which lacks that Ti case, is off by 6%, 16%, elevenfold, eightfold and 21%. Four more cases have no calculated rate. Nearly all the rates are of silanes and germanes, and none is of Mo, W, Ru, Rh or Ir, nor of an exchange between centres, a silylation, an addition to an oxo or a transfer of O.", "In 47 random cases with a rate, most of them small, a separate search from other random starts gave one over ten times higher in 1 (2%), by 300,000 times, and over ten times lower in 2.", "DFT refines only the potential's lowest saddle for a stage, unless that fails. "], "molecules": {"RhCl(PF3)2": {"spin": "singlet", "reacting_bonds": ["Rh–Cl 2.26 Å, order 0.86"], "charges_e": ["Rh +0.13"], "dipole_D": 2.99, "symmetry_number": 1}, "N2H4": {"spin": "singlet", "reacting_bonds": ["H–N 1.02 Å, order 0.99"], "dipole_D": 2.04, "symmetry_number": 2}, "Rh(NH2NH)(PF3)2": {"spin": "singlet", "reacting_bonds": ["Rh–N 2.01 Å, order 0.79; summed over that group's 2 donor atoms, 1.30"], "charges_e": ["Rh +0.05"], "dipole_D": 4.47, "symmetry_number": 1}, "HCl": {"spin": "singlet", "reacting_bonds": ["H–Cl 1.28 Å, order 0.99"], "dipole_D": 1.26, "symmetry_number": 1}}, "reaction_enthalpy_at_298_K_kJ_mol": {"ωB97M-V": -4.7, "PW6B95-D3(BJ)": -7.0, "PBE0-D3(BJ)": -8.2, "r²SCAN-D4": -16.5, "CCSD(T)": -15.5, "range": "11.8 kJ/mol, 114% of their mean size", "signs": "agree"}, "of_which_zero_point_kJ_mol": -10.3, "reaction_entropy_at_298_K_J_mol_K": -24.5, "ωB97M-V_reaction_free_energy_at_1_bar_kJ_mol": {"100 °C": 4.4, "200 °C": 6.7, "300 °C": 8.7, "400 °C": 10.6}, "paths": [{"whole_spin": "singlet", "tries": 232, "path": "The lowest found. A lower one may exist.", "stages": [{"imaginary_mode_cm-1": "48i", "enthalpy_over_the_free_reactants_at_298_K_kJ_mol": {"ωB97M-V": -51.6, "PW6B95-D3(BJ)": -51.2, "PBE0-D3(BJ)": -59.4, "r²SCAN-D4": -64.4, "range": "13.2 kJ/mol, 23% of their mean size", "signs": "agree"}, "of_which_zero_point_kJ_mol": 6.1, "entropy_at_298_K_J_mol_K": -191.4, "parting": ["Rh–Cl 3.36 Å, order 0.13", "H–N 1.05 Å, order 0.82"], "forming": ["Rh–N 2.07 Å, order 0.52; summed over that group's 2 donor atoms, 1.04", "H–Cl 2.07 Å, order 0.21"], "other_bonds_between_the_two": ["Cl–H 2.07 Å, order 0.21"], "charge_on_the_first_reactants_atoms_e": -0.33, "structure_Å": "Rh 0.00 0.00 0.00; Cl -0.90 3.14 -0.78; F -1.15 -1.66 -2.43; P -1.19 -1.54 -0.88; F -2.73 -1.55 -0.67; F -0.91 -3.03 -0.52; F -0.31 -2.12 2.39; P -0.54 -0.64 1.96; F 0.18 0.06 3.15; F -2.01 -0.50 2.45; N 1.05 1.15 -1.37; H 0.42 1.90 -1.75; H 1.86 0.89 -1.92; N 1.36 1.57 -0.04; H 2.35 1.55 0.18; H 0.85 2.47 0.08"}, {"no_barrier": "On the potential the free products can fall together into an intermediate with no barrier. ωB97X-D3(BJ) single points at 21 places on that approach, from +3 to -63 kJ/mol over those molecules in their lowest spins, show none over 4 kJ/mol, though one between two of them wouldn't show, and that functional and basis tend to bind more than ωB97M-V does."}], "lowest_complexes_found": [{"what": "the reactants' complex", "enthalpy_over_the_free_reactants_at_298_K_kJ_mol": {"ωB97M-V": -158.1, "PW6B95-D3(BJ)": -150.3, "PBE0-D3(BJ)": -155.4, "r²SCAN-D4": -158.0, "range": "7.8 kJ/mol, 5% of their mean size", "signs": "agree"}, "entropy_at_298_K_J_mol_K": -169.5, "parting": ["Rh–Cl 2.34 Å, order 0.71", "H–N 1.02 Å, order 0.97"], "forming": ["Rh–N 2.15 Å, order 0.45; summed over that group's 2 donor atoms, 0.48", "H–Cl 2.60 Å, order 0.04"], "charge_on_the_first_reactants_atoms_e": -0.21}, {"what": "an intermediate that of the reacting bonds has only the old H–N and the new Rh–N", "enthalpy_over_the_free_reactants_at_298_K_kJ_mol": {"ωB97M-V": -53.0, "PW6B95-D3(BJ)": -51.8, "PBE0-D3(BJ)": -64.0, "r²SCAN-D4": -67.9, "range": "16.1 kJ/mol, 27% of their mean size", "signs": "agree"}, "entropy_at_298_K_J_mol_K": -172.8, "parting": ["Rh–Cl 3.90 Å, order 0.06", "H–N 1.06 Å, order 0.80"], "forming": ["Rh–N 2.06 Å, order 0.55; summed over that group's 2 donor atoms, 1.10", "H–Cl 2.00 Å, order 0.26"], "other_bonds_between_the_two": ["Cl–H 2.00 Å, order 0.26"], "charge_on_the_first_reactants_atoms_e": -0.32}]}], "rates": {"°C": [100, 200, 300, 400], "log10_rate_constant_cm3_per_molecule_and_s": {"ωB97M-V": [-10.2, -10.8, -11.5, -12.1], "PW6B95-D3(BJ)": [-10.0, -10.7, -11.5, -12.1], "PBE0-D3(BJ)": [-9.8, -10.1, -10.8, -11.5], "r²SCAN-D4": [-9.4, -9.6, -10.4, -11.1], "range": [0.8, 1.2, 1.1, 1.0]}, "ωB97M-V_log10_chance_per_collision": [-0.8, -1.4, -2.2, -2.8], "ωB97M-V_limited_at_300_°C_by": "a saddle", "ωB97M-V_tunnelling_factor_at_the_highest_saddle": [1.0, 1.0, 1.0, 1.0]}, "doubts": ["Some of these results are doubtful; see the notes after them."], "notes_on_the_results": {"doubts": ["Its highest saddle lies below the free reactants in electronic energy, where transition-state theory overstates the rate. No barrier was sought on the way into the complex before it.", "At 100 °C and 1 bar a complex's free energy in ωB97M-V is 94 kJ/mol under both the free reactants' and the products'. So once collisions have cooled it the pair can be held there, and the products may come far more slowly than this rate, which counts only free reactants."]}, "run_times": ["search over shapes, conformers and spins, with the learned potential OrbMol-v2, 4 runs (2 to 14 atoms): 10 to 50 s each on 4 vCPUs (AMD EPYC, Intel Xeon).", "ωB97X-D3(BJ) relaxations and vibrations, and single points in four functionals, in PySCF, 2 runs (10 to 14 atoms): 1,721 to 2,726 s each on 16 vCPUs (AMD EPYC, Intel Xeon).", "ωB97X-D3(BJ) relaxations and vibrations, and single points in four functionals, in PySCF, 2 runs (2 to 6 atoms): 8 to 35 s each on 4 vCPUs (AMD EPYC).", "search for a reaction's path, with the learned potential OrbMol-v2, 2 runs (16 atoms): 292 to 888 s each on 16 vCPUs (AMD EPYC, Intel Xeon).", "ωB97X-D3(BJ) saddle search and vibrations, and single points in four functionals, in PySCF (16 atoms): 1,812 s on 16 vCPUs (AMD EPYC).", "ωB97X-D3(BJ) single points along a path, in PySCF (16 atoms): 1,911 s on 16 vCPUs (AMD EPYC).", "ωB97X-D3(BJ) relaxation of a complex, its vibrations, and single points in four functionals, in PySCF, 2 runs (16 atoms): 2,438 to 2,656 s each on 16 vCPUs (Intel Xeon).", "CCSD(T) in a triple-zeta basis, and MP2 in that and a quadruple-zeta one, in PySCF, 2 runs (10 to 14 atoms): 4,893 to 8,113 s each on 32 vCPUs (AMD EPYC, Intel Xeon).", "CCSD(T) in a triple-zeta basis, and MP2 in that and a quadruple-zeta one, in PySCF, 2 runs (2 to 6 atoms): 4 to 22 s each on 4 vCPUs (AMD EPYC)."]}